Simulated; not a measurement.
{"formula": "ZrVAl6", "space_group": "P4/mmm", "property": "Bader charges", "method": {"name": "r²SCAN, with Bader's analysis of the density", "program": "our DFT code", "known_error": "In our tests on over 100 crystals, our DFT code's and VASP's mean charges of an element differed by 0.01 e in the median, and by about 0.3 e at most, in perchlorates, where our DFT code's match a calculation with all the electrons."}, "notes": ["Sites are numbered by element in the order of the structure's list, and are given only where an element's atoms differ by 0.05 e or more.", "A Bader charge is not an oxidation state: in a salt it's usually smaller, and in an alloy it also counts how the atoms share the space.", "Our own script averages the atoms' charges, and gives any maximum of the density on a bond between two like atoms of a non-metal or metalloid to those atoms.", "Electrons between the atoms, as in an electride, count as an atom's unless the density has a maximum there."], "caution": "The crystal's structure or ground state is in some doubt; see the notes after the results.", "values": {"mean_charges_e": {"Zr": 0.79, "V": 0.07, "Al": -0.14}, "charges_of_unlike_sites_e": {"Al1": 0.09, "Al2": -0.28, "Al3": -0.17}, "mean_basin_volumes_Å3": {"Zr": 16.2, "V": 15.0, "Al": 16.1}}, "structure": {"cell": {"a": 3.848, "c": 8.618}, "sites": [["Zr", "1a", 0, 0, 0], ["V", "1d", 0.5, 0.5, 0.5], ["Al", "1b", 0, 0, 0.5], ["Al", "1c", 0.5, 0.5, 0], ["Al", "4i", 0, 0.5, 0.2629]], "relaxed_in": "r²SCAN", "starting_structure": "a guess, made by putting other elements into a known structure and scaling its cell"}, "ground_state": {"method": "r²SCAN", "program": "our DFT code", "energy_above_hull_meV_per_atom": 34, "magnetic_order": "ferromagnetic", "kind_of_order_is_decided_in_this_method": false}, "notes_on_the_results": {"notes": ["The remaining notes are on the crystal's structure and ground state.", "The magnetic order is undecided, since the lowest states are too close to rank with confidence. DFT often gives a metal weak moments that the real one lacks, so this one's may not be real."]}, "run_times": {"this_property": ["Our DFT code, r²SCAN single point with Bader charges (8 atoms, 648 k-points, spin-polarised): 39 s on 4 vCPUs (AMD EPYC)."]}}